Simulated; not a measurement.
{"material": "C2/c ZnSiO₃(100) on P2₁/m ZrS₃(001)", "family": "junctions of semiconductors and insulators", "design": {"substrate": "ZrS3", "film": "ZnSiO3", "fit": 1}, "method": "One abrupt interface between two stoichiometric slabs in vacuum, at 0 K, with the film strained to the substrate. Indices are on the axes of each space group's standard setting. Each crystal was relaxed beforehand in r²SCAN+rVV10 in VASP. The learned potential PET-MAD ranked its faces and endings, and with D3 chose the arrangement, and but for magnetic metals and some other magnets set the film's thinning and inner displacements and each slab's far face, which DFT holds as they are. r²SCAN+rVV10 in our DFT code (PAW, 480 eV, dipole correction) relaxed up to 6 Å on each side of the interface, and the same atoms of each slab alone, for up to three pairs of endings. The values are those of the pair with the highest work of separation less the cost of its two cuts, which is the potential's less what the bare slabs gain in DFT. That pair's bare film is then compared, by its shape, with a table, made once beforehand, of the substrates that this library's calculations relaxed for the same cut of its face. Here the most like of them lies clearly above the lowest in a cell that tiles this one, of those with no more paired anions. So the film is also started from that lowest slab, strained to fit, and relaxed and run in the same way as the search's. It ends 0.13 J/m² lower, so the work of separation, the film's bare levels and the dipole are that film's. The field that carries the film's band edges to the interface in the joined cell is still fitted with the search's own film. Band edges are those of the unstrained bulk crystals in HSE06, plus any spin–orbit shift, lined up by the atoms' potentials in each slab's middle, and followed to the interface along any field there. The spin–orbit shifts of ZrS₃ and ZnSiO₃ are from r²SCAN in VASP.", "check_against_measurements": {"summary": "The valence offsets were compared with published measurements on 103 pairs, whatever face was measured, and the conduction offsets on 40, many of them derived from measured gaps. They were 0.91 and 0.93 eV off (root mean square). Half of the valence offsets were within 0.38 eV, but 19 missed by over 1 eV, and the worst by 3.9 eV. Sorted afterwards, those with a face that is said to be made neutral by a partly filled plane, or with a warning of a field, did no better than predicting no change, and those with a gap of over 6 eV were about 1.2 eV off. The work and the dipole are unchecked. About a fifth of the library was added after this comparison: most of its magnets, ordered alloys and semimetals, every crystal of over 24 atoms, and those with Pr, Nd or a noble gas.", "properties": {"valence offset": {"bar": "missed, with a mean error in a change of 0.92 eV, against a bar of 0.35 and 1.76 for predicting no change", "least_change_taken_as_resolved": "0.95 eV"}, "conduction offset": {"bar": "missed, with a mean error in a change of 0.70 eV, against a bar of 0.35 and 1.42 for predicting no change", "least_change_taken_as_resolved": "0.95 eV"}}}, "warnings": ["Nothing tests how far the two crystals would react in time, or whether this interface could be grown. Other faces, endings or oxygen contents can give very different values."], "caution": "Some of these results are doubtful; see the notes after them.", "substrate": {"formula": "ZrS3", "space_group": "P2_1/m", "lattice_lengths_A": [5.143, 3.637, 9.022], "face": "(001)", "cells_in_the_ending": 1, "outer_planes_before_relaxing": "S₂, Zr at 1.6 Å, S at 2.5 Å", "on_the_relaxed_bare_face": "each element's outermost atom lies at a depth of 0.0 Å for S and 1.6 Å for Zr", "hse06_gap_eV": 1.96, "r2scan_rvv10_gap_without_spin_orbit_coupling_eV": 1.43, "spin_orbit_coupling_included": true, "bare_ionisation_energy_eV": 6.6, "bare_electron_affinity_eV": 4.64}, "film": {"formula": "ZnSiO3", "space_group": "C2/c", "lattice_lengths_A": [9.714, 9.108, 5.284], "face": "(100)", "cells_in_the_ending": 1, "outer_planes_before_relaxing": "Zn₂, O₆ at 1.2 Å, Si₂ at 1.8 Å, Si₂ at 2.8 Å (the cut goes through a plane of Zn₄, and leaves it partly filled, with Zn₂)", "on_the_relaxed_bare_face": "each element's outermost atom lies at a depth of 0.0 Å for Zn, 0.3 Å for O and 1.0 Å for Si", "note": "The lattice lengths are the unstrained crystal's, and the bare levels the strained film's.", "hse06_gap_eV": 5.55, "r2scan_rvv10_gap_without_spin_orbit_coupling_eV": 4.15, "spin_orbit_coupling_included": true, "bare_ionisation_energy_eV": 7.45, "bare_electron_affinity_eV": 1.9}, "fit": "2 cells of ZnSiO₃(100) on 5 of ZrS₃(001), with [001] along [100], in 93.5 Å² and 280 atoms; the film is strained by −0.2% and −2.7% in the plane and +1.4% along its normal", "values": {"valence_offset_eV": -0.25, "conduction_offset_eV": 3.34, "work_of_separation_J_per_m2": 0.33, "shortest_distance_across_A": 2.48, "interface_dipole_eV": null, "alignment": "straddling (type I), with the lower conduction edge in ZrS₃ and the higher valence edge in ZrS₃"}, "standard_errors": {}, "definitions": {"valence_offset_eV": "The film's valence edge less the substrate's.", "conduction_offset_eV": "The film's conduction edge less the substrate's.", "work_of_separation_J_per_m2": "The energy to part the interface into two relaxed slabs, with the film still strained.", "shortest_distance_across_A": "The shortest distance between an atom of the substrate and one of the film.", "interface_dipole_eV": "How far joining raises the film's levels against the substrate's, from where a common vacuum level puts them."}, "search": ["the learned potential PET-MAD, with D3's dispersion, relaxed 32 placings, and has a work of separation of 0.53 J/m² for this one, against its own bare slabs", "ZrS₃ ends, before relaxing and in one cell of its face, in S₂, Zr at 1.6 Å, S at 2.5 Å", "ZnSiO₃ ends, before relaxing and in one cell of its face, in Zn₂, O₆ at 1.2 Å, Si₂ at 1.8 Å, Si₂ at 2.8 Å (the cut goes through a plane of Zn₄, and leaves it partly filled, with Zn₂)"], "other_endings": [], "bonding": "shortest distance across 2.48 Å (Zn–S, the film's atom first); contacts within 1.17 times their covalent radii and 0.7 Å of both atoms' shortest: Zn–S 3.2 per nm² at 2.48–2.64 Å", "structure": {"cell_A": [[0.0, 5.143, 0.0], [-18.184, 0.0, 0.0], [0.0, 0.0, 57.6]], "symbols": "S S Zr S S Zr S S S S Zr S S Zr S S S S Zr S S Zr S S S S Zr S S Zr S S S S Zr S S Zr S S S S Zr S S Zr S S S S Zr S S Zr S S S S Zr S S Zr S S S S Zr S S Zr S S S S Zr S S Zr S S S S Zr S S Zr S S S S Zr S S Zr S S S S Zr S S Zr S S S S Zr S S Zr S S S S Zr S S Zr S S Zn Zn O O O O O O Si Si Si Si O O O O O O Zn Zn Zn Zn O O O O O O Si Si Si Si O O O O O O Zn Zn Zn Zn O O O O O O Si Si Si Si O O O O O O Zn Zn Zn Zn O O O O O O Si Si Si Si O O O O O O Zn Zn Zn Zn O O O O O O Si Si Si Si O O O O O O Zn Zn Zn Zn O O O O O O Si Si Si Si O O O O O O Zn Zn Zn Zn O O O O O O Si Si Si Si O O O O O O Zn Zn Zn Zn O O O O O O Si Si Si Si O O O O O O Zn Zn", "substrate_atoms": 120, "positions_from_the_learned_potential_A": [[-13.64, 5.06, 7.17], [-13.64, 1.98, 7.18], [-11.82, 0.95, 8.74], [-11.82, 3.52, 9.66], [-13.64, 0.94, 10.61], [-13.64, 3.52, 11.52], [-11.82, 2.47, 13.08], [-11.82, 4.54, 13.1], [-13.64, 1.09, 16.12], [-13.64, 3.15, 16.14], [-11.82, 2.11, 17.7], [-11.82, 4.68, 18.6], [-13.64, 2.11, 19.57], [-13.64, 4.68, 20.47], [-11.82, 3.64, 22.03], [-11.82, 0.56, 22.05], [-13.64, 2.25, 25.07], [-13.64, 4.31, 25.09], [-11.82, 3.27, 26.65], [-11.82, 0.71, 27.55], [-13.64, 3.26, 28.51], [-13.67, 0.67, 29.4], [-11.79, 4.81, 30.96], [-11.91, 1.73, 31.0], [-10.0, 5.06, 7.17], [-10.01, 1.98, 7.18], [-8.18, 0.95, 8.74], [-8.18, 3.52, 9.66], [-10.0, 0.94, 10.61], [-10.0, 3.52, 11.52], [-8.18, 2.47, 13.08], [-8.18, 4.54, 13.1], [-10.0, 1.09, 16.12], [-10.0, 3.15, 16.14], [-8.18, 2.11, 17.7], [-8.18, 4.68, 18.6], [-10.0, 2.11, 19.57], [-10.0, 4.68, 20.47], [-8.18, 3.64, 22.03], [-8.18, 0.56, 22.05], [-10.0, 2.25, 25.07], [-10.0, 4.31, 25.09], [-8.18, 3.27, 26.65], [-8.17, 0.71, 27.57], [-10.0, 3.28, 28.52], [-10.02, 0.71, 29.4], [-8.16, 4.77, 30.89], [-8.29, 1.68, 31.12], [-6.36, 5.06, 7.17], [-6.37, 1.98, 7.18], [-4.55, 0.95, 8.74], [-4.55, 3.52, 9.66], [-6.37, 0.94, 10.61], [-6.36, 3.52, 11.52], [-4.55, 2.47, 13.08], [-4.55, 4.54, 13.1], [-6.36, 1.09, 16.12], [-6.36, 3.15, 16.14], [-4.55, 2.11, 17.7], [-4.55, 4.68, 18.6], [-6.36, 2.11, 19.57], [-6.36, 4.68, 20.47], [-4.55, 3.64, 22.03], [-4.55, 0.56, 22.05], [-6.36, 2.25, 25.07], [-6.36, 4.31, 25.09], [-4.55, 3.27, 26.65], [-4.55, 0.71, 27.57], [-6.36, 3.3, 28.53], [-6.35, 0.75, 29.44], [-4.56, 4.83, 30.96], [-4.44, 1.75, 31.02], [-2.73, 5.06, 7.17], [-2.73, 1.98, 7.18], [-0.91, 0.95, 8.74], [-0.91, 3.52, 9.66], [-2.73, 0.94, 10.61], [-2.73, 3.52, 11.52], [-0.91, 2.47, 13.08], [-0.91, 4.54, 13.1], [-2.73, 1.09, 16.12], [-2.73, 3.15, 16.14], [-0.91, 2.11, 17.7], [-0.91, 4.68, 18.6], [-2.73, 2.11, 19.57], [-2.73, 4.68, 20.47], [-0.91, 3.64, 22.03], [-0.91, 0.56, 22.05], [-2.73, 2.25, 25.07], [-2.73, 4.31, 25.09], [-0.91, 3.27, 26.65], [-0.9, 0.71, 27.55], [-2.72, 3.27, 28.51], [-2.71, 0.71, 29.4], [-0.94, 4.75, 30.9], [-0.8, 1.67, 31.06], [-17.27, 5.06, 7.17], [-17.28, 1.98, 7.18], [-15.46, 0.95, 8.74], [-15.46, 3.52, 9.66], [-17.28, 0.94, 10.61], [-17.27, 3.52, 11.52], [-15.46, 2.47, 13.08], [-15.46, 4.54, 13.1], [-17.27, 1.09, 16.12], [-17.27, 3.15, 16.14], [-15.46, 2.11, 17.7], [-15.46, 4.68, 18.6], [-17.27, 2.11, 19.57], [-17.27, 4.68, 20.47], [-15.46, 3.64, 22.03], [-15.46, 0.56, 22.05], [-17.27, 2.25, 25.07], [-17.27, 4.31, 25.09], [-15.46, 3.27, 26.65], [-15.45, 0.69, 27.53], [-17.27, 3.25, 28.51], [-17.24, 0.66, 29.4], [-15.45, 4.83, 31.01], [-15.46, 1.74, 30.92], [-1.8, 3.82, 50.43], [-14.3, 3.86, 50.13], [-0.23, 4.7, 50.12], [-14.34, 2.02, 50.14], [-1.91, 2.02, 49.93], [-12.58, 4.59, 49.88], [-16.84, 2.56, 49.8], [-15.87, 5.06, 49.83], [-17.19, 4.09, 49.36], [-15.64, 1.53, 49.37], [-1.92, 1.99, 48.35], [-12.52, 4.6, 48.24], [-2.26, 3.54, 47.79], [-12.2, 0.97, 47.76], [-17.14, 4.16, 47.72], [-15.58, 1.55, 47.73], [-0.57, 1.52, 47.58], [-13.95, 4.08, 47.67], [-15.47, 5.11, 46.52], [-17.3, 2.53, 46.56], [-0.4, 5.09, 46.58], [-14.15, 2.49, 46.6], [-14.0, 0.99, 45.42], [-0.51, 3.58, 45.42], [-15.55, 3.46, 45.42], [-17.13, 0.9, 45.42], [-12.1, 4.34, 45.23], [-2.41, 1.77, 45.24], [-12.59, 0.67, 44.72], [-1.92, 3.24, 44.73], [-15.55, 3.48, 43.79], [-17.12, 0.91, 43.79], [-16.03, 4.95, 43.29], [-16.63, 2.38, 43.28], [-12.58, 0.7, 43.09], [-1.91, 3.25, 43.1], [-14.13, 3.16, 43.1], [-0.35, 0.58, 43.09], [-1.77, 1.63, 41.96], [-12.73, 4.22, 41.95], [-13.99, 1.65, 41.96], [-0.5, 4.2, 41.96], [-0.36, 2.69, 40.82], [-14.15, 0.13, 40.83], [-1.92, 0.01, 40.83], [-12.58, 2.6, 40.82], [-16.65, 0.9, 40.63], [-16.04, 3.47, 40.64], [-17.13, 2.37, 40.13], [-15.56, 4.94, 40.13], [-1.91, 0.04, 39.2], [-12.58, 2.61, 39.19], [-2.4, 1.5, 38.69], [-12.09, 4.07, 38.68], [-17.14, 2.4, 38.5], [-15.56, 4.96, 38.51], [-0.49, 4.84, 38.51], [-14.0, 2.25, 38.53], [-15.37, 3.33, 37.35], [-17.24, 0.77, 37.37], [-0.35, 3.36, 37.3], [-14.1, 0.78, 37.32], [-13.92, 4.33, 36.33], [-0.56, 1.77, 36.28], [-15.56, 1.7, 36.21], [-17.11, 4.32, 36.18], [-12.2, 2.35, 36.08], [-2.34, 4.93, 36.11], [-12.59, 3.89, 35.52], [-1.98, 1.3, 35.65], [-15.48, 1.78, 34.57], [-17.05, 4.33, 34.54], [-15.84, 3.31, 34.12], [-16.8, 0.8, 34.07], [-12.64, 3.85, 33.94], [-1.93, 1.33, 34.02], [-14.21, 1.2, 33.86], [-0.16, 3.83, 33.78], [-12.64, 2.07, 33.34], [-0.23, 1.98, 33.49], [-10.89, 3.82, 50.43], [-5.2, 3.86, 50.13], [-9.33, 4.7, 50.12], [-5.24, 2.02, 50.14], [-11.0, 2.02, 49.93], [-3.49, 4.59, 49.88], [-7.74, 2.56, 49.8], [-6.78, 5.06, 49.83], [-8.1, 4.09, 49.36], [-6.55, 1.53, 49.37], [-11.01, 1.99, 48.35], [-3.43, 4.6, 48.24], [-11.35, 3.54, 47.79], [-3.1, 0.97, 47.76], [-8.05, 4.16, 47.72], [-6.48, 1.55, 47.73], [-9.66, 1.52, 47.58], [-4.86, 4.08, 47.67], [-6.38, 5.11, 46.52], [-8.21, 2.53, 46.56], [-9.49, 5.09, 46.58], [-5.06, 2.49, 46.6], [-4.91, 0.99, 45.42], [-9.6, 3.58, 45.42], [-6.46, 3.46, 45.42], [-8.04, 0.9, 45.42], [-3.01, 4.34, 45.23], [-11.5, 1.77, 45.24], [-3.49, 0.67, 44.72], [-11.01, 3.24, 44.73], [-6.46, 3.48, 43.79], [-8.03, 0.91, 43.79], [-6.94, 4.95, 43.29], [-7.54, 2.38, 43.28], [-3.49, 0.7, 43.09], [-11.0, 3.25, 43.1], [-5.04, 3.16, 43.1], [-9.44, 0.58, 43.09], [-10.86, 1.63, 41.96], [-3.64, 4.22, 41.95], [-4.9, 1.65, 41.96], [-9.6, 4.2, 41.96], [-9.46, 2.69, 40.82], [-5.06, 0.13, 40.83], [-11.01, 0.01, 40.83], [-3.49, 2.6, 40.82], [-7.56, 0.9, 40.63], [-6.95, 3.47, 40.64], [-8.04, 2.37, 40.13], [-6.47, 4.94, 40.13], [-11.0, 0.04, 39.2], [-3.49, 2.61, 39.19], [-11.49, 1.5, 38.69], [-2.99, 4.07, 38.68], [-8.05, 2.39, 38.51], [-6.47, 4.95, 38.51], [-9.58, 4.84, 38.52], [-4.91, 2.25, 38.54], [-6.3, 3.32, 37.38], [-8.16, 0.75, 37.38], [-9.45, 3.35, 37.33], [-5.02, 0.77, 37.34], [-4.86, 4.32, 36.34], [-9.64, 1.75, 36.3], [-6.51, 1.68, 36.28], [-8.03, 4.27, 36.21], [-3.13, 2.37, 36.13], [-11.41, 4.92, 36.09], [-3.52, 3.89, 35.55], [-11.03, 1.29, 35.63], [-6.42, 1.71, 34.65], [-7.98, 4.26, 34.57], [-6.78, 3.22, 34.13], [-7.7, 0.72, 34.12], [-3.55, 3.84, 33.96], [-10.93, 1.32, 34.0], [-5.11, 1.12, 34.03], [-9.28, 3.79, 33.79], [-3.64, 2.06, 33.38], [-9.23, 1.94, 33.44]], "relaxed_positions_A": [[-13.64, 5.06, 7.17], [-13.64, 1.98, 7.18], [-11.82, 0.95, 8.74], [-11.82, 3.52, 9.66], [-13.64, 0.94, 10.61], [-13.64, 3.52, 11.52], [-11.82, 2.47, 13.08], [-11.82, 4.54, 13.1], [-13.64, 1.09, 16.12], [-13.64, 3.15, 16.14], [-11.82, 2.11, 17.7], [-11.82, 4.68, 18.6], [-13.64, 2.11, 19.57], [-13.64, 4.68, 20.47], [-11.82, 3.64, 22.03], [-11.82, 0.56, 22.05], [-13.64, 2.25, 25.07], [-13.64, 4.31, 25.09], [-11.82, 3.27, 26.65], [-11.82, 0.7, 27.54], [-13.64, 3.26, 28.51], [-13.67, 0.67, 29.41], [-11.79, 4.79, 30.96], [-11.9, 1.72, 31.01], [-10.0, 5.06, 7.17], [-10.01, 1.98, 7.18], [-8.18, 0.95, 8.74], [-8.18, 3.52, 9.66], [-10.0, 0.94, 10.61], [-10.0, 3.52, 11.52], [-8.18, 2.47, 13.08], [-8.18, 4.54, 13.1], [-10.0, 1.09, 16.12], [-10.0, 3.15, 16.14], [-8.18, 2.11, 17.7], [-8.18, 4.68, 18.6], [-10.0, 2.11, 19.57], [-10.0, 4.68, 20.47], [-8.18, 3.64, 22.03], [-8.18, 0.56, 22.05], [-10.0, 2.25, 25.07], [-10.0, 4.31, 25.09], [-8.18, 3.27, 26.65], [-8.17, 0.71, 27.56], [-10.0, 3.27, 28.52], [-10.01, 0.7, 29.41], [-8.16, 4.77, 30.89], [-8.26, 1.69, 31.11], [-6.36, 5.06, 7.17], [-6.37, 1.98, 7.18], [-4.55, 0.95, 8.74], [-4.55, 3.52, 9.66], [-6.37, 0.94, 10.61], [-6.36, 3.52, 11.52], [-4.55, 2.47, 13.08], [-4.55, 4.54, 13.1], [-6.36, 1.09, 16.12], [-6.36, 3.15, 16.14], [-4.55, 2.11, 17.7], [-4.55, 4.68, 18.6], [-6.36, 2.11, 19.57], [-6.36, 4.68, 20.47], [-4.55, 3.64, 22.03], [-4.55, 0.56, 22.05], [-6.36, 2.25, 25.07], [-6.36, 4.31, 25.09], [-4.55, 3.27, 26.65], [-4.55, 0.7, 27.55], [-6.36, 3.29, 28.53], [-6.35, 0.75, 29.43], [-4.57, 4.84, 30.98], [-4.45, 1.77, 31.0], [-2.73, 5.06, 7.17], [-2.73, 1.98, 7.18], [-0.91, 0.95, 8.74], [-0.91, 3.52, 9.66], [-2.73, 0.94, 10.61], [-2.73, 3.52, 11.52], [-0.91, 2.47, 13.08], [-0.91, 4.54, 13.1], [-2.73, 1.09, 16.12], [-2.73, 3.15, 16.14], [-0.91, 2.11, 17.7], [-0.91, 4.68, 18.6], [-2.73, 2.11, 19.57], [-2.73, 4.68, 20.47], [-0.91, 3.64, 22.03], [-0.91, 0.56, 22.05], [-2.73, 2.25, 25.07], [-2.73, 4.31, 25.09], [-0.91, 3.27, 26.65], [-0.91, 0.71, 27.54], [-2.73, 3.27, 28.51], [-2.71, 0.7, 29.4], [-0.93, 4.74, 30.9], [-0.83, 1.66, 31.06], [-17.27, 5.06, 7.17], [-17.28, 1.98, 7.18], [-15.46, 0.95, 8.74], [-15.46, 3.52, 9.66], [-17.28, 0.94, 10.61], [-17.27, 3.52, 11.52], [-15.46, 2.47, 13.08], [-15.46, 4.54, 13.1], [-17.27, 1.09, 16.12], [-17.27, 3.15, 16.14], [-15.46, 2.11, 17.7], [-15.46, 4.68, 18.6], [-17.27, 2.11, 19.57], [-17.27, 4.68, 20.47], [-15.46, 3.64, 22.03], [-15.46, 0.56, 22.05], [-17.27, 2.25, 25.07], [-17.27, 4.31, 25.09], [-15.46, 3.27, 26.65], [-15.45, 0.69, 27.52], [-17.27, 3.25, 28.51], [-17.25, 0.66, 29.41], [-15.45, 4.82, 31.03], [-15.46, 1.74, 30.93], [-1.8, 3.85, 50.4], [-14.3, 3.9, 50.11], [-0.24, 4.74, 50.09], [-14.34, 2.05, 50.11], [-1.91, 2.06, 49.9], [-12.58, 4.63, 49.85], [-16.84, 2.6, 49.77], [-15.87, 5.1, 49.81], [-17.19, 4.13, 49.33], [-15.64, 1.57, 49.35], [-1.92, 2.02, 48.32], [-12.52, 4.64, 48.21], [-2.26, 3.58, 47.76], [-12.2, 1.01, 47.73], [-17.15, 4.2, 47.69], [-15.58, 1.58, 47.71], [-0.57, 1.56, 47.56], [-13.95, 4.12, 47.65], [-15.47, 5.14, 46.5], [-17.31, 2.57, 46.54], [-0.4, 5.12, 46.55], [-14.15, 2.53, 46.58], [-14.0, 1.03, 45.39], [-0.51, 3.62, 45.4], [-15.56, 3.49, 45.39], [-17.13, 0.94, 45.39], [-12.11, 4.38, 45.2], [-2.41, 1.81, 45.21], [-12.59, 0.7, 44.7], [-1.92, 3.27, 44.7], [-15.55, 3.52, 43.76], [-17.12, 0.95, 43.76], [-16.04, 4.99, 43.26], [-16.63, 2.41, 43.25], [-12.58, 0.73, 43.07], [-1.91, 3.29, 43.07], [-14.13, 3.2, 43.07], [-0.35, 0.61, 43.06], [-1.77, 1.67, 41.94], [-12.74, 4.26, 41.92], [-13.99, 1.69, 41.93], [-0.51, 4.24, 41.93], [-0.37, 2.72, 40.79], [-14.15, 0.17, 40.8], [-1.92, 0.05, 40.8], [-12.58, 2.63, 40.79], [-16.65, 0.93, 40.6], [-16.05, 3.5, 40.61], [-17.13, 2.4, 40.1], [-15.56, 4.97, 40.1], [-1.91, 0.07, 39.17], [-12.58, 2.65, 39.16], [-2.4, 1.54, 38.66], [-12.09, 4.11, 38.65], [-17.14, 2.43, 38.46], [-15.56, 4.99, 38.47], [-0.5, 4.88, 38.47], [-14.0, 2.29, 38.49], [-15.38, 3.34, 37.35], [-17.24, 0.77, 37.38], [-0.36, 3.38, 37.28], [-14.1, 0.79, 37.32], [-13.94, 4.35, 36.31], [-0.56, 1.79, 36.21], [-15.53, 1.72, 36.17], [-17.11, 4.34, 36.16], [-12.24, 2.34, 36.06], [-2.33, 4.92, 36.1], [-12.6, 3.89, 35.52], [-1.99, 1.3, 35.63], [-15.49, 1.8, 34.54], [-17.05, 4.35, 34.53], [-15.86, 3.32, 34.08], [-16.81, 0.82, 34.04], [-12.64, 3.87, 33.93], [-1.94, 1.31, 34.0], [-14.24, 1.22, 33.78], [-0.17, 3.87, 33.75], [-12.66, 2.09, 33.34], [-0.23, 2.01, 33.61], [-10.89, 3.85, 50.4], [-5.21, 3.9, 50.11], [-9.33, 4.74, 50.09], [-5.25, 2.05, 50.11], [-11.0, 2.06, 49.9], [-3.49, 4.63, 49.85], [-7.75, 2.6, 49.77], [-6.78, 5.1, 49.81], [-8.1, 4.13, 49.33], [-6.55, 1.57, 49.35], [-11.01, 2.02, 48.32], [-3.43, 4.64, 48.21], [-11.35, 3.58, 47.76], [-3.11, 1.01, 47.73], [-8.05, 4.2, 47.69], [-6.49, 1.58, 47.71], [-9.66, 1.56, 47.56], [-4.86, 4.12, 47.65], [-6.38, 5.14, 46.5], [-8.21, 2.57, 46.54], [-9.49, 5.12, 46.55], [-5.06, 2.53, 46.58], [-4.91, 1.03, 45.39], [-9.61, 3.62, 45.4], [-6.46, 3.49, 45.39], [-8.04, 0.94, 45.39], [-3.01, 4.38, 45.2], [-11.5, 1.81, 45.21], [-3.5, 0.7, 44.7], [-11.01, 3.27, 44.7], [-6.46, 3.52, 43.76], [-8.03, 0.95, 43.76], [-6.94, 4.99, 43.26], [-7.54, 2.41, 43.25], [-3.49, 0.73, 43.07], [-11.01, 3.29, 43.07], [-5.04, 3.2, 43.07], [-9.44, 0.61, 43.06], [-10.86, 1.67, 41.94], [-3.64, 4.26, 41.92], [-4.9, 1.69, 41.93], [-9.6, 4.24, 41.93], [-9.46, 2.72, 40.79], [-5.06, 0.17, 40.8], [-11.01, 0.05, 40.8], [-3.49, 2.63, 40.79], [-7.56, 0.93, 40.6], [-6.95, 3.5, 40.61], [-8.04, 2.4, 40.1], [-6.47, 4.97, 40.1], [-11.0, 0.07, 39.17], [-3.49, 2.65, 39.16], [-11.49, 1.54, 38.66], [-3.0, 4.11, 38.65], [-8.05, 2.42, 38.47], [-6.47, 4.99, 38.47], [-9.59, 4.87, 38.48], [-4.91, 2.29, 38.5], [-6.3, 3.34, 37.37], [-8.15, 0.76, 37.38], [-9.47, 3.36, 37.3], [-5.01, 0.78, 37.34], [-4.86, 4.34, 36.31], [-9.64, 1.78, 36.24], [-6.49, 1.7, 36.23], [-8.03, 4.29, 36.18], [-3.16, 2.36, 36.09], [-11.4, 4.91, 36.08], [-3.52, 3.9, 35.53], [-11.05, 1.28, 35.62], [-6.42, 1.74, 34.6], [-7.98, 4.3, 34.55], [-6.79, 3.26, 34.1], [-7.71, 0.76, 34.09], [-3.54, 3.87, 33.95], [-10.97, 1.3, 33.99], [-5.15, 1.14, 33.91], [-9.28, 3.83, 33.76], [-3.64, 2.09, 33.39], [-9.26, 1.97, 33.57]], "largest_force_eV_per_A": 0.055}, "notes_on_the_results": {"warnings": ["ZnSiO₃'s bare levels, and so the dipole, are those of its partly filled plane, and may be far from a real surface's. So may the line-up, where the crystals hardly bond.", "Alone, the slab of ZnSiO₃ has rearranged, moving an atom of Zn by 2.7 Å. Its bare levels are that slab's, and the work is measured against it.", "The joined cell is the search's own, and wasn't started again from the lower bare film, so it may not be the lowest. A lower one would have a higher work, and could have another line-up and dipole.", "The comparison with measurements had each search's own bare slabs and joined cell, so it doesn't test a work that is found this way."], "why_null": "Values of interface_dipole_eV that aren't known to be sound are left out."}, "run_times": ["structure search with the learned potential PET-MAD and D3 (280 atoms): 1,119 s on 16 vCPUs (AMD EPYC).", "r²SCAN+rVV10 potentials and edges of a bulk crystal in our DFT code, 2 runs (8 to 20 atoms): 7 to 8 s each on 16 vCPUs (AMD EPYC).", "HSE06 band edges of a bulk crystal in our DFT code, 2 runs (8 to 20 atoms): 9 to 13 s each on 16 vCPUs (AMD EPYC).", "r²SCAN+rVV10 relaxation of a slab in our DFT code, 3 runs (120 to 280 atoms): 139 to 2,653 s each on 16 vCPUs (AMD EPYC, Intel Xeon).", "r²SCAN+rVV10 single point of a slab in our DFT code, 3 runs (120 to 280 atoms): 51 to 742 s each on 16 vCPUs (AMD EPYC, Intel Xeon).", "r²SCAN+rVV10 relaxation of the film that starts from the table's slab in our DFT code (160 atoms): 194 s on 16 vCPUs (Intel Xeon).", "r²SCAN+rVV10 single point of the film that starts from the table's slab in our DFT code (160 atoms): 119 s on 16 vCPUs (Intel Xeon).", "HSE06 band edges of ZrS₃, at listed points and over the zone, in our DFT code (8 atoms): 13 s on 16 vCPUs (AMD EPYC).", "HSE06 band edges of ZnSiO₃, at listed points and over the zone, in our DFT code (20 atoms): 12 s on 16 vCPUs (AMD EPYC)."]}